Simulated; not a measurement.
{"material": "amorphous Si₉₃Mg₇ oxide", "family": "silicate, aluminate and oxynitride glasses", "design": {"Al": 0, "Mg": 7, "Sr": 0, "La": 0, "Y": 0, "Sc": 0, "Ta": 0, "Ti": 0, "nitrogen": 0}, "nominal_atomic_percent": {"Si": 31.74, "Mg": 2.39, "O": 65.87}, "method": "One small cell of this glass, which a learned potential quenched from the melt. r²SCAN in the DFT code relaxed the atoms without spin, in a cell whose volume the potential had set, and HSE06 was run on the result. A gap lies between a cell's highest filled and lowest empty levels at Γ, so tail and defect states count. The formation energy is from the elements' crystals and O₂ and N₂ molecules, with no correction. The quench is many orders of magnitude faster than any real melt's, and the glass has no hydrogen or pores, so a deposited film may be denser or lighter. This composition may crystallise or unmix when it is really melted.", "check_against_measurements": "None of these values has been checked against measurements.", "atoms_in_the_cell": {"Mg": 2, "O": 52, "Si": 25}, "shows_crystalline_order": false, "formation_energy_ev_per_atom": -2.942, "r2scan_gap_ev": 5.229, "hse06_gap_ev": 6.342, "relaxation": {"converged": true, "steps": 11, "energy_change_ev": -0.088, "largest_force_left_ev_per_angstrom": 0.006}, "structure_from_the_learned_potential": {"cubic_cell_side_angstrom": 10.595, "positions_angstrom": {"Mg": [[3.028, 4.305, 2.546], [5.456, 4.229, 0.787]], "O": [[1.028, 6.773, 1.195], [9.072, 6.352, 4.873], [7.742, 8.032, 6.268], [3.761, 8.919, 9.634], [6.754, 10.115, 4.06], [7.79, 8.685, 0.071], [5.66, 4.594, 9.574], [8.025, 9.524, 8.265], [3.857, 4.344, 7.611], [4.901, 4.999, 2.427], [9.869, 10.233, 9.96], [5.948, 2.175, 0.957], [10.109, 3.858, 7.715], [3.32, 9.558, 7.124], [7.486, 0.682, 10.141], [1.742, 3.75, 3.796], [0.228, 2.36, 5.545], [8.53, 2.747, 0.984], [0.272, 1.999, 0.036], [7.615, 4.245, 5.714], [0.004, 4.36, 1.188], [1.577, 10.23, 5.097], [9.646, 6.503, 7.413], [0.148, 5.678, 9.566], [3.421, 6.992, 7.898], [5.629, 8.316, 7.875], [6.33, 10.362, 6.552], [10.368, 8.438, 5.766], [0.183, 1.33, 8.058], [8.516, 2.013, 6.8], [8.309, 8.525, 2.588], [5.344, 6.965, 4.009], [3.926, 0.439, 0.625], [6.525, 6.898, 1.573], [3.631, 3.148, 1.058], [2.823, 6.769, 2.996], [0.788, 8.477, 3.279], [2.487, 8.957, 1.337], [1.777, 10.594, 9.816], [10.587, 2.152, 2.686], [6.433, 1.937, 5.116], [1.481, 5.44, 7.241], [7.339, 5.22, 3.334], [3.426, 8.479, 4.797], [3.416, 5.906, 5.491], [4.275, 0.312, 5.012], [6.126, 2.994, 7.48], [7.914, 0.537, 2.099], [9.603, 4.023, 3.991], [4.422, 2.272, 9.303], [9.546, 10.232, 4.071], [9.05, 6.527, 0.897]], "Si": [[10.156, 2.799, 1.255], [2.947, 9.86, 0.06], [3.755, 6.995, 4.348], [0.054, 5.362, 7.986], [10.472, 5.839, 0.55], [0.382, 0.77, 9.581], [9.209, 7.357, 6.111], [1.764, 7.786, 2.202], [4.371, 1.943, 0.312], [8.303, 9.917, 9.777], [7.464, 1.526, 0.924], [6.918, 9.036, 7.224], [4.034, 8.464, 8.118], [10.092, 2.389, 7.003], [5.91, 0.397, 5.139], [6.035, 6.036, 2.872], [3.071, 5.65, 7.074], [7.177, 2.795, 6.296], [7.943, 7.642, 1.277], [3.118, 9.867, 5.532], [0.279, 9.38, 4.54], [5.03, 3.608, 8.503], [8.152, 10.005, 3.241], [0.335, 3.069, 4.044], [8.413, 4.947, 4.49]]}}, "structure_relaxed_by_dft": {"cubic_cell_side_angstrom": 10.595, "positions_angstrom": {"Mg": [[3.12, 4.11, 2.632], [5.431, 4.222, 0.767]], "O": [[1.02, 6.768, 1.191], [9.043, 6.379, 4.873], [7.747, 8.077, 6.262], [3.708, 8.872, 9.607], [6.79, 10.134, 4.084], [7.791, 8.686, 0.096], [5.587, 4.622, 9.566], [8.063, 9.526, 8.278], [3.828, 4.337, 7.579], [4.912, 4.963, 2.436], [9.888, 10.216, 9.985], [5.956, 2.164, 0.923], [10.107, 3.891, 7.673], [3.361, 9.606, 7.117], [7.507, 0.683, 10.126], [1.751, 3.721, 3.844], [0.212, 2.337, 5.555], [8.509, 2.754, 1.001], [0.244, 1.996, 0.065], [7.609, 4.262, 5.732], [10.567, 4.359, 1.211], [1.602, 10.23, 5.086], [9.635, 6.532, 7.415], [0.118, 5.674, 9.571], [3.469, 7.006, 7.785], [5.653, 8.343, 7.923], [6.323, 10.381, 6.577], [10.38, 8.441, 5.748], [0.141, 1.352, 8.084], [8.498, 2.035, 6.815], [8.299, 8.51, 2.626], [5.346, 6.935, 4.029], [3.966, 0.393, 0.578], [6.52, 6.881, 1.589], [3.644, 3.092, 1.058], [2.862, 6.818, 2.964], [0.799, 8.478, 3.267], [2.443, 8.97, 1.291], [1.785, 0.049, 9.801], [10.571, 2.165, 2.708], [6.427, 1.948, 5.13], [1.473, 5.491, 7.249], [7.346, 5.195, 3.328], [3.442, 8.452, 4.844], [3.372, 5.856, 5.428], [4.298, 0.301, 4.976], [6.111, 3.025, 7.489], [7.937, 0.51, 2.074], [9.631, 4.056, 4.028], [4.408, 2.268, 9.279], [9.576, 10.243, 4.051], [9.042, 6.526, 0.925]], "Si": [[10.13, 2.8, 1.279], [2.938, 9.856, 0.021], [3.752, 6.987, 4.339], [0.043, 5.387, 7.98], [10.458, 5.833, 0.559], [0.363, 0.784, 9.596], [9.205, 7.38, 6.11], [1.776, 7.788, 2.181], [4.381, 1.915, 0.27], [8.317, 9.914, 9.794], [7.466, 1.519, 0.909], [6.931, 9.057, 7.251], [4.045, 8.472, 8.084], [10.073, 2.403, 7.01], [5.927, 0.406, 5.152], [6.032, 6.016, 2.892], [3.062, 5.643, 7.025], [7.162, 2.817, 6.313], [7.934, 7.639, 1.305], [3.142, 9.868, 5.526], [0.299, 9.38, 4.527], [4.994, 3.624, 8.496], [8.17, 10.007, 3.24], [0.334, 3.068, 4.07], [8.413, 4.95, 4.51]]}}, "run_times": ["a learned potential's quench at 7 K/ps in LAMMPS, 4 melts to a run, 4 runs (399 to 401 atoms): 3,628 to 5,096 s each on 4 vCPUs (AMD EPYC).", "a learned potential's quench of 6 small cells in LAMMPS (79 atoms): 237 s on 4 vCPUs (AMD EPYC).", "r²SCAN relaxation, 6 runs (79 atoms): 30 to 71 s each on 16 vCPUs (AMD EPYC, Intel Xeon).", "r²SCAN single point, 6 runs (79 atoms): 7 to 15 s each on 16 vCPUs (Intel Xeon).", "HSE06 single point, 6 runs (79 atoms): 19 to 40 s each on 16 vCPUs (Intel Xeon)."]}